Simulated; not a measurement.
{"property": "wetting of a surface by a metal: the energies of its first pseudomorphic layers", "metal": "Pb", "substrate": "Nb(100)", "series": ["Whole layers on Nb(100), by the metal", "Whole layers of Pb, by the substrate"], "slab": "The slab was cut from the bulk crystal, and its lowest 2 atoms are held. Its cell has 10 atoms.", "method": "Plane-wave PAW DFT, with a dipole correction, a 15×15 k-mesh and 0.15 eV of Gaussian smearing, from which the energies are extrapolated to none. r²SCAN+rVV10 (cutoff 450 eV) chose the structures. PBEsol (420 eV), rev-vdW-DF2 (420 eV) and RPBE (420 eV) relaxed those again wherever they give a value, with no wider search. Each of these has its own lattice constant. In the DFT code each final energy had a search for lower electronic states with collinear spins, which doesn't try every magnetic order. There is no spin–orbit, zero-point or thermal term, and no vibrations were calculated. The free atom is in each method's lowest state, which needn't be the real atom's.", "search": "Each layer has one atom in the face's smallest cell. It was relaxed from each deep hollow of the best stack so far. Each method then relaxed the best again from a shifted start with no symmetry, while the other places may be saddles. The buried layer began as the first, with its atom and the substrate's top one swapped. The face's smallest cell allows nothing with a longer period, such as a slightly denser or looser layer, a dislocation, a ripple, or an alloy or antiferromagnetic order within a layer, any of which could lie lower. The clean face is unreconstructed too, which favours wetting where the real one reconstructs.", "definitions": "A layer's energy is the best stack's with it less the best without it, for each atom, over the unstrained bulk metal. If the first is negative, a whole layer is lower than large islands on this bare surface, so the metal wets it in equilibrium. If it's positive, this pseudomorphic layer alone doesn't wet.", "known_errors": "This method missed our own mark against measurements. In r²SCAN+rVV10 the first layer's sign gave the observed growth in 29 of 35 pairs, and wrongly said 'wets' in 1 and 'does not wet' in 5, while guessing that metals alone are wetted gets 29. Most of the latter misses are cobalt's. Real growth needn't be in equilibrium, and no nitride or carbide was among those pairs. On twelve of their own faces, metals' layers, which should be zero, were within 0.04 eV of it (about 1% of their cohesive energies). The smallest cell can hold a layer that isn't stable. Growing a stack layer by layer can miss a lower one. ", "doubts": ["Some of these results are doubtful; see the notes after them."], "layers'_energies_over_the_bulk_metal_eV": {"layer 1": {"r²SCAN+rVV10": -1.13, "PBEsol": -1.05, "rev-vdW-DF2": -0.98, "RPBE": -0.9}, "layer 2": {"r²SCAN+rVV10": -0.03, "PBEsol": 0.06, "rev-vdW-DF2": 0.05, "RPBE": 0.08}, "layer 3": {"r²SCAN+rVV10": 0.09, "PBEsol": 0.06, "rev-vdW-DF2": 0.07, "RPBE": 0.07}}, "agreement_on_the_sign": {"layer 1": "all 4 methods agree", "layer 2": "too close to tell, as a value is within 0.04 eV of zero", "layer 3": "all 4 methods agree"}, "first_layer's_change_of_the_surface_energy_J_per_m2": {"r²SCAN+rVV10": -1.68, "PBEsol": -1.57, "rev-vdW-DF2": -1.45, "RPBE": -1.3}, "first_layer's_binding_against_free_atoms_eV": {"r²SCAN+rVV10": 4.24, "PBEsol": 4.4, "rev-vdW-DF2": 4.13, "RPBE": 3.4}, "first_layer_buried_under_the_substrate's_top_layer_over_lying_on_it_eV": {"r²SCAN+rVV10": 2.39, "PBEsol": 2.4, "rev-vdW-DF2": 2.45, "RPBE": 2.47}, "free_atom's_unpaired_electrons": {"r²SCAN+rVV10": 2.0, "PBEsol": 2.0, "rev-vdW-DF2": 2.0, "RPBE": 2.0}, "bulk_metal_cohesive_energy_eV": {"r²SCAN+rVV10": 3.1, "PBEsol": 3.35, "rev-vdW-DF2": 3.15, "RPBE": 2.5}, "in_r²SCAN+rVV10": {"surface_cell_ang": [[3.294, 0.0], [0.0, 3.294]], "bulk_metal": "fcc, with a = 4.953 Å", "principal_strains_of_the_layers_percent": {"against its own fcc (100)": [-6.0, -6.0]}, "clean_slab": {"work_function_eV": 3.65}, "with 1 layer": {"neighbours_beneath_from_the_first_layer_up": ["4 Nb at 3.10 Å and 1 Nb at 3.56 Å, and straight above Nb at a depth of 3.56 Å"], "bader_charges_from_the_first_layer_up_e": [-0.27], "Hirshfeld_moments_from_the_first_layer_up_muB": [0.0], "work_function_eV": 4.29, "atoms_ang": ["Nb 0.000 0.000 2.000", "Nb 1.647 1.647 3.647", "Nb 0.001 0.001 5.250", "Nb 1.649 1.649 6.945", "Nb 0.004 0.004 8.584", "Nb 1.653 1.653 10.234", "Nb 0.008 0.008 11.862", "Nb 1.656 1.656 13.550", "Nb 0.010 0.010 15.170", "Nb 1.657 1.657 16.686", "Pb 3.304 3.304 18.728"]}, "with 2 layers": {"neighbours_beneath_from_the_first_layer_up": ["4 Nb at 3.08 Å and 1 Nb at 3.55 Å, and straight above Nb at a depth of 3.55 Å", "1 Pb at 3.06 Å, and straight above Pb at a depth of 3.06 Å"], "bader_charges_from_the_first_layer_up_e": [-0.37, 0.06], "Hirshfeld_moments_from_the_first_layer_up_muB": [0.0, 0.0], "work_function_eV": 4.05, "atoms_ang": ["Nb 0.000 0.000 2.000", "Nb 1.647 1.647 3.647", "Nb 0.001 0.001 5.249", "Nb 1.652 1.652 6.946", "Nb 0.011 0.011 8.588", "Nb 1.663 1.663 10.232", "Nb 0.020 0.020 11.864", "Nb 1.670 1.670 13.566", "Nb 0.025 0.025 15.163", "Nb 1.674 1.674 16.702", "Pb 3.320 3.320 18.715", "Pb 3.321 3.321 21.771"]}, "with 3 layers": {"neighbours_beneath_from_the_first_layer_up": ["1 Nb at 3.05 Å, 2 Nb at 3.06 Å, 1 Nb at 3.08 Å and 1 Nb at 3.52 Å, and straight above Nb at a depth of 3.52 Å", "1 Pb at 3.32 Å", "1 Pb at 3.24 Å, 2 Pb at 3.50 Å and 1 Pb at 3.75 Å"], "bader_charges_from_the_first_layer_up_e": [-0.34, 0.04, 0.0], "Hirshfeld_moments_from_the_first_layer_up_muB": [0.0, 0.0, 0.0], "work_function_eV": 3.86, "atoms_ang": ["Nb 0.000 0.000 2.000", "Nb 1.647 1.647 3.647", "Nb 0.002 0.002 5.250", "Nb 1.654 1.654 6.946", "Nb 0.013 0.013 8.585", "Nb 1.663 1.663 10.233", "Nb 0.019 0.019 11.864", "Nb 1.671 1.671 13.558", "Nb 0.030 0.030 15.169", "Nb 1.682 1.682 16.698", "Pb 3.311 3.311 18.690", "Pb 4.187 4.187 21.770", "Pb 6.105 6.105 24.360"]}, "with the buried layer": {"top_atoms_ang": ["Nb 1.648 1.648 13.522", "Nb 0.001 0.001 15.046", "Pb 1.648 1.648 16.852", "Nb 3.294 3.294 18.613"]}}, "notes_on_the_results": {"doubts": ["The program questioned the state or energy of the free atom in PBEsol (fractionally_occupied_shell) and the free atom in rev-vdW-DF2 (fractionally_occupied_shell).", "With the stack of 3, a layer moved from r²SCAN+rVV10's structure by 1.1 Å in PBEsol, 1.1 Å in rev-vdW-DF2 and 1.1 Å in RPBE, so that energy is of another structure, which also affects any that is counted from it."]}, "run_times": ["r²SCAN+rVV10 relaxation of a bulk metal in the DFT code, 2 runs (1 atoms): 9 to 10 s each on 8 vCPUs (AMD EPYC).", "r²SCAN+rVV10 relaxation of a clean slab (10 atoms): 132 s on 16 vCPUs (AMD EPYC).", "r²SCAN+rVV10 relaxation of whole layers, with the search for lower states, in the DFT code, 7 runs (11 to 13 atoms): 417 to 715 s each on 8 vCPUs (AMD EPYC, Intel Xeon).", "r²SCAN+rVV10 relaxation of whole layers from a shifted start, with no symmetry, in the DFT code, 8 runs (11 to 13 atoms): 102 to 502 s each on 8 vCPUs (AMD EPYC).", "PBEsol relaxation of a bulk metal in the DFT code, 2 runs (1 atoms): 6 to 8 s each on 8 vCPUs (AMD EPYC).", "PBEsol relaxation of a clean slab (10 atoms): 10 s on 16 vCPUs (AMD EPYC).", "PBEsol relaxation of whole layers, with the search for lower states, in the DFT code, 4 runs (11 to 13 atoms): 130 to 285 s each on 8 vCPUs (AMD EPYC).", "PBEsol relaxation of whole layers from a shifted start, with no symmetry, in the DFT code, 4 runs (11 to 13 atoms): 90 to 168 s each on 8 vCPUs (AMD EPYC).", "rev-vdW-DF2 relaxation of a bulk metal in the DFT code, 2 runs (1 atoms): 8 to 9 s each on 8 vCPUs (AMD EPYC).", "rev-vdW-DF2 relaxation of a clean slab (10 atoms): 12 s on 16 vCPUs (AMD EPYC).", "rev-vdW-DF2 relaxation of whole layers, with the search for lower states, in the DFT code, 4 runs (11 to 13 atoms): 114 to 310 s each on 8 vCPUs (AMD EPYC).", "rev-vdW-DF2 relaxation of whole layers from a shifted start, with no symmetry, in the DFT code, 4 runs (11 to 13 atoms): 80 to 174 s each on 8 vCPUs (AMD EPYC).", "RPBE relaxation of a bulk metal in the DFT code, 2 runs (1 atoms): 7 to 8 s each on 8 vCPUs (AMD EPYC).", "RPBE relaxation of a clean slab (10 atoms): 11 s on 16 vCPUs (AMD EPYC).", "RPBE relaxation of whole layers, with the search for lower states, in the DFT code, 4 runs (11 to 13 atoms): 137 to 313 s each on 8 vCPUs (AMD EPYC).", "RPBE relaxation of whole layers from a shifted start, with no symmetry, in the DFT code, 4 runs (11 to 13 atoms): 60 to 252 s each on 8 vCPUs (AMD EPYC).", "r²SCAN+rVV10 single point of a clean slab, with the search for lower states, in the DFT code (10 atoms): 108 s on 16 vCPUs (AMD EPYC).", "r²SCAN+rVV10 states of a free atom in the DFT code (1 atoms): 122 s on 8 vCPUs (AMD EPYC).", "PBEsol single point of a clean slab, with the search for lower states, in the DFT code (10 atoms): 41 s on 16 vCPUs (AMD EPYC).", "PBEsol states of a free atom in the DFT code (1 atoms): 67 s on 8 vCPUs (AMD EPYC).", "rev-vdW-DF2 single point of a clean slab, with the search for lower states, in the DFT code (10 atoms): 47 s on 16 vCPUs (AMD EPYC).", "rev-vdW-DF2 states of a free atom in the DFT code (1 atoms): 44 s on 8 vCPUs (AMD EPYC).", "RPBE single point of a clean slab, with the search for lower states, in the DFT code (10 atoms): 49 s on 16 vCPUs (AMD EPYC).", "RPBE states of a free atom in the DFT code (1 atoms): 34 s on 8 vCPUs (AMD EPYC)."]}